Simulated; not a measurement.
{"film": "amorphous In–Ga–Zn oxide (In:Ga:Zn = 4:2:3)", "defect": "one H in an oxygen vacancy", "series": "Single H atoms in oxygen vacancies in amorphous In–Ga–Zn oxide (In:Ga:Zn = 4:2:3), from site to site", "method": "Plane-wave PAW DFT in our DFT code, at the one k-point (¼, ¼, ¼) and at the film's own fixed lattice. r²SCAN found the structures, with the middle of a smooth cutoff at 330 eV in the searches and then at 540 eV. HSE06, DD-PBE0 and HISS are single points at those structures, at 510 eV. DD-PBE0 has 1/ε∞ = 0.267 of exact exchange, by the film's calculated ε∞, and HISS is a double range-separated hybrid. An even number of electrons was relaxed without spin, and then tested for a lower magnetic state in r²SCAN, but in the hybrids only at saddles with a narrow gap. \"HSE06, relaxed\" is no single point, but has each structure converged again in HSE06. At each charge DFT relaxed starting structures about the site, and for a full shell that stayed there a learned potential proposed more. The lowest form at the site was taken, which needn't be the lowest in the cell. Where hops were searched, it then settled, step by step, into any lower minimum that it reaches with its electrons kept, either over less than 0.2 eV or, if that minimum is no hop away, by a way no higher than its lowest hop. Values are for the settled form unless they say otherwise. Only forms with the H on metal were searched, and a hydroxyl beside trapped electrons may lie lower. Further electrons count as the defect's if a metal within 4.2 Å of the H has a good share of them, so their trap may be a new bond beside it. Some starts at −1 moved metals or an O by 1 to 3 Å to make room for one, and how fast such a form arises is unknown. The learned potential followed up only the first round of those starts, and only where that gave a new or lower form. A hop moves an O or H by over 1.5 Å to another site, or changes what an H is bonded to. It keeps any trapped electrons at every minimum and saddle on its way, and in r²SCAN has a barrier back of at least 0.15 eV. Its barrier is r²SCAN's highest saddle over the start, with no zero-point energy or correction for images. Where it has several, those within 0.1 eV of that one were tested too, and some lower ones, as where its prefactor is large. Its rate adds the waiting time over any of them that lengthens the wait by a quarter or more in some method. An untested one may still be the slowest. A rate is along that one way, and counts no time in any minimum but the start. A hop's end may fall further. A single hop may be undone, so these aren't the activation energies of diffusion. Climbing-image nudged elastic bands (NEBs) ran towards the likeliest neighbouring minima. A saddle was sought at each hump, and any that converged was relaxed down both sides, until saddles, or NEBs with no hump, joined the two ends, or a few rounds had run. The lowest hops found are given, with each sort of end in turn. Rates are from harmonic transition-state theory with quantum modes and no thermal expansion, times Skodje and Truhlar's tunnelling factor for a parabolic barrier. A prefactor is one saddle's rate divided by exp(−barrier/kT), so it includes the zero-point energy, which the barrier leaves out. Every method's rate has r²SCAN's prefactor, in which any other mode within 15 cm⁻¹ of zero counts as 15. The modes are the whole cell's, at the lower cutoff. Structures and charges are r²SCAN's. In, Ga and Zn count as bonded to O within 2.65, 2.35 and 2.5 Å, and to H within 2.45, 2.2 and 2.25. A bond to O is broken or made if it passes that by 0.15 Å on both sides. Coordinates are in Å from the O, the vacant site, the H or the middle of two H.", "film's_making": "The film is modelled by 6 cubic, periodic and stoichiometric cells of 168 atoms, with no surface and no hydrogen of their own. A learned potential cooled each from a melt, at 10 K/ps from 1,900 to 700 K, at no pressure. 2 more of this film's cells were dropped for beginning to crystallise. r²SCAN relaxed the cells to zero pressure, though a cube keeps a shear stress of about 1 GPa, and aged them: it put a vacancy (neutral, and +2) or a proton at each O, or a hydride beside each metal atom, relaxed, undid that and relaxed again, and kept any form that was over 0.04 eV lower with no O–O or metal–metal bond. A wider search can still find lower ones. A sputtered or ALD film isn't made so, and its structure may differ.", "known_errors": "At 34 sites r²SCAN's search was repeated with twice the effort and another seed. Of their 50 lowest barriers, 37 stayed within 0.05 eV. The rest moved by a median of 24%, and three several-fold, mostly as the defect began in another form. At the full cutoff and with opposite finite differences, 12 hops' r²SCAN prefactors moved by 0.08 of a decade (root mean square; 20%), but the harmonic approximation itself wasn't tested. Converged again in cells eight times as large, in r²SCAN at the lower cutoff, 61 barriers moved by 0.10 eV (root mean square; 12% of their mean), and most where the defect rearranges the film widely. Nine more had saddles whose filled level lay over r²SCAN's conduction edge or within 0.3 eV of it, and at least four of those ionised. Even with their electrons kept at the defect, the nine fell by 25% on average (17% in HSE06 at those structures), and two by over 75%. At the same structures, 31 r²SCAN barriers differed in VASP by 0.05 eV (root mean square; 6%). Against the RPA at the same structures, 36 barriers of defects with H were on average 12% lower in r²SCAN, and 7 to 8% in HSE06 and DD-PBE0, while HISS's scattered by 12%. For 24 of bare vacancies, the root mean square difference was 5% in HSE06 and DD-PBE0, 10% in r²SCAN and 14% in HISS.", "lab_check": "We found no measured barrier or rate that is known to be this defect's, so these values are unchecked. Models of films' anneals and transistors' drift that were built on like calculations have missed their tests against measurements.", "cell": {"atoms": "In32 Ga16 Zn24 O96", "side_Å": 13.03, "film's_density_g/cm³": 6.04}, "site": "cell 6, site 86 (InGaZn), an O that was chosen at random, apart from its cell's others", "charges": [{"charge": "+1", "start": {"vacant_O_site_in_the_perfect_film": {"its_metals_(and_how_many_O_each_has)": "Ga at 1.83 Å (4 O), Zn at 2.03 Å (5 O), In at 2.18 Å (6 O)", "Bader_charge_e": -1.29, "electron's_potential_energy_over_the_mean_at_O_eV": 0.31}, "hydrogen_is": "H on metal", "hydrogen": [{"nearest_O_Å": 2.924, "its_metals": "Ga at 1.56 Å (3 O)", "Bader_charge_e": -0.4}]}, "search": "50 relaxations at neighbouring places, 29 NEBs and 33 saddles", "hops": [{"hop": "from H on metal to a hydroxyl", "saddles_on_the_way": 1, "H_moves_Å": [2.57], "film's_change": {"furthest_move": "O by 0.65 Å", "move_over_0.5_Å": "1 O and 1 Zn", "bonds_broken": "1 In–O", "bonds_made": "1 In–O"}, "saddle": {"its_unstable_mode_moves_most": "H", "hydrogen": [{"nearest_O_Å": 1.355, "next_O_Å": 2.56, "between_those_O_Å": 2.83, "nearest_O's_metals": "Zn at 1.93 Å (4 O), Zn at 2.07 Å (4 O), In at 2.08 Å (5 O)", "its_metals": "Ga at 1.83 Å (3 O), Zn at 2.15 Å (4 O)", "Bader_charge_e": 0.06}], "atoms_within_3.5_Å_of_the_moving_H_xyz": "H 0.00 0.00 0.00; O -0.66 1.15 0.27; Ga -0.21 -1.71 -0.62; Zn 0.02 1.34 -1.68; O -0.43 -0.66 2.44; O -2.00 -1.59 0.34; In -2.27 0.25 1.23; In 1.65 -0.17 2.21; O -1.61 0.66 -2.32; Zn -0.09 2.77 1.16; O 1.64 2.05 1.81; O 1.42 2.63 -1.16; Zn 2.71 1.90 0.19; O -0.87 -2.28 -2.27; Zn -0.99 -2.56 1.99; O -0.10 -3.38 0.31; O 1.19 0.73 -3.14", "imaginary_wavenumber_cm⁻¹": 1348}, "end": {"hydrogen_is": "a hydroxyl", "hydrogen": [{"nearest_O_Å": 0.991, "next_O_Å": 1.69, "between_those_O_Å": 2.64, "nearest_O's_metals": "Zn at 1.92 Å (4 O), In at 2.10 Å (4 O), Zn at 2.39 Å (4 O)", "Bader_charge_e": 0.6}], "trapped_electrons": {"of_the_highest_filled_level": "Ga with 3 O has 31% (and gains 0.88 e), Zn with 4 O has 14% (and gains 0.23 e)", "closest_of_those_metals": "Ga–Zn at 2.54 Å, against 2.92 in the perfect film"}}, "end_over_the_start_eV": {"r²SCAN": 0.48, "HSE06": 0.45, "DD-PBE0": 0.48, "HISS": 0.68, "HSE06, relaxed": 0.44}, "barrier_eV": {"r²SCAN": 1.27, "HSE06": 1.33, "DD-PBE0": 1.36, "HISS": 1.56, "HSE06, relaxed": 1.33}, "barrier's_range_across_methods": {"eV": 0.29, "percent_of_their_mean": 21}, "zero-point_change_eV": -0.07, "rates": {"100 °C": {"prefactor_THz": 140.0, "log10_of_the_rate_per_second": {"r²SCAN": -3.1, "HSE06": -3.9, "DD-PBE0": -4.3, "HISS": -6.9, "HSE06, relaxed": -3.8}, "range_in_decades": 3.9, "H's_rate_over_D's": 4.7}, "250 °C": {"prefactor_THz": 36.0, "log10_of_the_rate_per_second": {"r²SCAN": 1.3, "HSE06": 0.7, "DD-PBE0": 0.4, "HISS": -1.5, "HSE06, relaxed": 0.8}, "range_in_decades": 2.8, "H's_rate_over_D's": 2.3}, "400 °C": {"prefactor_THz": 23.0, "log10_of_the_rate_per_second": {"r²SCAN": 3.8, "HSE06": 3.4, "DD-PBE0": 3.1, "HISS": 1.7, "HSE06, relaxed": 3.4}, "range_in_decades": 2.1, "H's_rate_over_D's": 1.9}}}, {"hop": "from H on metal to a hydroxyl", "saddles_on_the_way": 1, "H_moves_Å": [1.9], "film's_change": {"furthest_move": "Ga by 0.73 Å", "move_over_0.5_Å": "1 Ga and 1 Zn", "bonds_broken": "2 Ga–O and 2 Zn–O", "bonds_made": "2 Ga–O and 2 Zn–O"}, "saddle": {"its_unstable_mode_moves_most": "H", "hydrogen": [{"nearest_O_Å": 1.489, "its_metals": "Ga at 1.79 Å (3 O)", "Bader_charge_e": 0.04}], "atoms_within_3.5_Å_of_the_moving_H_xyz": "H 0.00 0.00 0.00; O 1.47 -0.19 -0.10; Ga -1.73 -0.44 -0.04; Ga 2.24 -0.12 1.57; Zn 2.45 1.04 -1.15; O 0.83 -0.74 2.70; O -1.91 -2.04 1.01; O -2.53 -0.85 -1.68; O -0.54 2.11 -2.36; O 1.73 1.76 2.06; In -0.09 1.28 2.95; Zn -1.71 2.68 -0.83; In -0.15 -2.60 2.02; O 0.94 -3.28 0.18", "imaginary_wavenumber_cm⁻¹": 1166}, "end": {"hydrogen_is": "a hydroxyl", "hydrogen": [{"nearest_O_Å": 0.974, "next_O_Å": 2.91, "between_those_O_Å": 2.98, "nearest_O's_metals": "Ga at 1.90 Å (5 O), Zn at 1.94 Å (4 O)", "Bader_charge_e": 0.56}], "trapped_electrons": {"of_the_highest_filled_level": "Ga with 3 O has 26% (and gains 0.89 e), Zn with 4 O has 11% (and gains 0.20 e)", "closest_of_those_metals": "Ga–Zn at 2.65 Å, against 2.92 in the perfect film"}}, "end_over_the_start_eV": {"r²SCAN": 0.31, "HSE06": 0.27, "DD-PBE0": 0.3, "HISS": 0.49, "HSE06, relaxed": 0.26}, "barrier_eV": {"r²SCAN": 1.31, "HSE06": 1.36, "DD-PBE0": 1.4, "HISS": 1.6, "HSE06, relaxed": 1.37}, "barrier's_range_across_methods": {"eV": 0.29, "percent_of_their_mean": 21}, "zero-point_change_eV": -0.1, "rates": {"100 °C": {"prefactor_THz": 670.0, "log10_of_the_rate_per_second": {"r²SCAN": -2.8, "HSE06": -3.6, "DD-PBE0": -4.1, "HISS": -6.8, "HSE06, relaxed": -3.6}, "range_in_decades": 3.9, "H's_rate_over_D's": 3.6}, "250 °C": {"prefactor_THz": 220.0, "log10_of_the_rate_per_second": {"r²SCAN": 1.7, "HSE06": 1.2, "DD-PBE0": 0.9, "HISS": -1.0, "HSE06, relaxed": 1.2}, "range_in_decades": 2.8, "H's_rate_over_D's": 2.2}, "400 °C": {"prefactor_THz": 140.0, "log10_of_the_rate_per_second": {"r²SCAN": 4.4, "HSE06": 3.9, "DD-PBE0": 3.7, "HISS": 2.2, "HSE06, relaxed": 3.9}, "range_in_decades": 2.2, "H's_rate_over_D's": 1.9}}}, {"hop": "H moves among the metals", "saddles_on_the_way": 1, "H_moves_Å": [3.53], "film's_change": {"furthest_move": "O by 1.20 Å", "move_over_0.5_Å": "5 O, 2 Zn and 1 Ga", "bonds_broken": "1 In–O and 1 Zn–O", "bonds_made": "4 In–O, 1 Ga–O and 1 Zn–O"}, "saddle": {"its_unstable_mode_moves_most": "Ga", "hydrogen": [{"nearest_O_Å": 2.623, "its_metals": "Zn at 1.69 Å (3 O), Ga at 2.18 Å (3 O)", "Bader_charge_e": -0.48}], "atoms_within_3.5_Å_of_the_moving_H_xyz": "H 0.00 0.00 0.00; Zn -0.01 -1.68 0.21; Ga -1.84 0.30 1.13; O -2.03 -1.56 0.56; In 0.77 0.77 -2.44; O -2.50 0.91 -0.40; O 0.82 -1.77 1.96; O -0.60 -0.74 -2.60; O 2.09 0.96 1.78; In -2.34 -0.92 -1.50; Ga 2.43 -0.91 1.56; O -1.29 0.43 2.79; O 0.62 -2.96 -1.11; O 2.19 1.97 -1.35; Zn 2.34 2.38 0.55; O 3.20 -1.13 -0.08", "imaginary_wavenumber_cm⁻¹": 175}, "end": {"hydrogen_is": "H on metal", "hydrogen": [{"nearest_O_Å": 2.662, "its_metals": "Zn at 1.70 Å (3 O), In at 2.09 Å (5 O)", "Bader_charge_e": -0.46}]}, "end_over_the_start_eV": {"r²SCAN": 1.48, "HSE06": 1.63, "DD-PBE0": 1.66, "HISS": 1.93}, "barrier_eV": {"r²SCAN": 1.93, "HSE06": 2.02, "DD-PBE0": 2.06, "HISS": 2.32, "HSE06, relaxed": 2.03}, "barrier's_range_across_methods": {"eV": 0.39, "percent_of_their_mean": 19}, "zero-point_change_eV": -0.1, "rates": {"100 °C": {"prefactor_THz": 130.0, "log10_of_the_rate_per_second": {"r²SCAN": -11.9, "HSE06": -13.2, "DD-PBE0": -13.6, "HISS": -17.2, "HSE06, relaxed": -13.3}, "range_in_decades": 5.3, "H's_rate_over_D's": 1.3}, "250 °C": {"prefactor_THz": 80.0, "log10_of_the_rate_per_second": {"r²SCAN": -4.7, "HSE06": -5.6, "DD-PBE0": -5.9, "HISS": -8.5, "HSE06, relaxed": -5.7}, "range_in_decades": 3.8, "H's_rate_over_D's": 1.2}, "400 °C": {"prefactor_THz": 62.0, "log10_of_the_rate_per_second": {"r²SCAN": -0.6, "HSE06": -1.4, "DD-PBE0": -1.6, "HISS": -3.6, "HSE06, relaxed": -1.4}, "range_in_decades": 3.0, "H's_rate_over_D's": 1.2}}, "notes": ["At the end, relaxing in HSE06 led to another structure, with a move of 0.6 Å, so that has no value."]}]}], "note_on_the_runs": "A run of rough relaxations has up to four, with the time of all and the steps of the longest.", "run_times": ["rough r²SCAN relaxations of a search, in our DFT code, 16 runs (168 atoms): 365 to 620 s each on 8 vCPUs (AMD EPYC, Intel Xeon).", "rough r²SCAN bands, with their saddles and descents, in our DFT code, 29 runs (168 atoms): 119 to 2,014 s each on 8 vCPUs (AMD EPYC).", "r²SCAN saddle search and single point, in our DFT code, 3 runs (168 atoms): 291 to 335 s each on 8 vCPUs (AMD EPYC).", "single points in HSE06, DD-PBE0, HISS, with the search for lower states, in our DFT code, 6 runs (168 atoms): 38 to 68 s each on one H200.", "HSE06 saddle search and single point, in our DFT code, 3 runs (168 atoms): 36 to 50 s each on one H200.", "r²SCAN relaxation and single point, in our DFT code, 3 runs (168 atoms): 235 to 325 s each on 8 vCPUs (AMD EPYC).", "HSE06 relaxation and single point, in our DFT code, 3 runs (168 atoms): 21 to 32 s each on one H200.", "the whole cell's rough r²SCAN force constants, by finite differences, in our DFT code, 4 runs (168 atoms): 175 to 201 s each on one H200."]}